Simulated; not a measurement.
{"series": "Selective deposition: RuO₄ [ruthenium tetroxide] on a layer of each inhibitor on bare Ru(0001)", "what_changes": "the inhibitor", "about": "These values are gathered from the members' own records, and the series may have further members that aren't given here. A pair of members is compared in the methods that have both. The methods disagree on it if two put it in opposite orders, each by more than any stated margin, and it's otherwise too close to tell if one is within that margin. Signs are counted likewise. A percentage is null where the mean size is within the margin. Agreement between methods doesn't show that they're right.", "quantities": [{"quantity": "the whole precursor's adsorption energy on the full layer, in eV", "methods_and_checks": ["Plane-wave PAW DFT on slabs in the DFT code. Learned potentials proposed the structures, r²SCAN+rVV10 converged them, and any other method is a single point on those. Energies have no zero-point terms. Each member has the fastest of its searched reactions, by transition-state theory at 250 °C and 10 Pa, so the sort can change along the series. A product can fall back until its by-product leaves, or until a further step uses it up, which is assumed to take a second. An H atom that splits off an arriving molecule on a metal is assumed not to return. The layer is one packing in a small periodic cell, on an ideal slab, and a missing molecule repeats in every cell. A real layer has a range of gaps, and boundaries and dirt, and can spread aside to make room. A co-reactant can also change it, as by hydrolysing a silane's remaining ligands. So these numbers don't say whether a real film grows. No barrier in a layer has been checked against a measurement. Forty cases on layers were searched again, from another seed and with twice the effort. In r²SCAN+rVV10, 76 bound states moved by 0.06 eV on average (5% of the binding), and three were lower by 0.2 to 0.9 eV. 126 reactions' tops moved by 0.15 eV (13% of their mean distance from the gas's level): 12 were lower by 0.2 to 1.3 eV, and 14 higher by 0.2 to 1.0. So the fastest rate at 250 °C moved over a hundredfold on 17 of 75 faces. Both searches share their potentials and their rules for sites, and can miss the same path. These are calculated steps on ideal slabs, and no forecast of whether or where a film grows, even where the methods agree. A rule that we built on such steps called 22 of 50 published cases of selective deposition rightly (44%), where always saying “no selectivity” gets 25."], "members": [{"member": "AcOH [acetic acid]", "note": "It's held by a transfer of charge, with no bond, and so this depends on its coverage.", "r²SCAN+rVV10": -1.15, "rev-vdW-DF2": -1.04, "optB88-vdW": -1.17}, {"member": "BuCCH [1-hexyne]", "note": "It's held by a transfer of charge, with no bond, and so this depends on its coverage.", "r²SCAN+rVV10": -0.82, "rev-vdW-DF2": -0.7, "optB88-vdW": -0.88}, {"member": "BuNH₂ [butylamine]", "r²SCAN+rVV10": -5.31, "rev-vdW-DF2": -4.54, "optB88-vdW": -4.58}, {"member": "BuPO₃H₂ [butylphosphonic acid]", "note": "It's held by a transfer of charge, with no bond, and so this depends on its coverage.", "r²SCAN+rVV10": -1.14, "rev-vdW-DF2": -1.0, "optB88-vdW": -1.17}, {"member": "BuSH [butanethiol]", "note": "It binds more strongly beyond a barrier to its entry. It's held by a transfer of charge, with no bond, and so this depends on its coverage.", "r²SCAN+rVV10": -1.23, "rev-vdW-DF2": -0.99, "optB88-vdW": -1.19}, {"member": "CF₃COOH [trifluoroacetic acid]", "note": "It binds more strongly beyond a barrier to its entry.", "r²SCAN+rVV10": -0.3, "rev-vdW-DF2": -0.19, "optB88-vdW": -0.33}, {"member": "C₆H₆ [benzene]", "r²SCAN+rVV10": -2.21, "rev-vdW-DF2": -1.54, "optB88-vdW": -1.71}, {"member": "EtI [iodoethane]", "r²SCAN+rVV10": -3.36, "rev-vdW-DF2": -2.93, "optB88-vdW": -3.17}, {"member": "EtOH [ethanol]", "note": "It's held by a transfer of charge, with no bond, and so this depends on its coverage.", "r²SCAN+rVV10": -1.1, "rev-vdW-DF2": -0.93, "optB88-vdW": -1.11}, {"member": "EtSH [ethanethiol]", "note": "It binds more strongly beyond a barrier to its entry. It's held by a transfer of charge, with no bond, and so this depends on its coverage.", "r²SCAN+rVV10": -1.46, "rev-vdW-DF2": -1.04, "optB88-vdW": -1.16}, {"member": "HCOOH [formic acid]", "r²SCAN+rVV10": -1.58, "rev-vdW-DF2": -1.09, "optB88-vdW": -1.23}, {"member": "Hacac [acetylacetone (enol)]", "r²SCAN+rVV10": -1.94, "rev-vdW-DF2": -1.41, "optB88-vdW": -1.56}, {"member": "HexSH [hexanethiol]", "note": "It's held by a transfer of charge, with no bond, and so this depends on its coverage.", "r²SCAN+rVV10": -1.12, "rev-vdW-DF2": -0.94, "optB88-vdW": -1.11}, {"member": "Hthd [2,2,6,6-tetramethyl-3,5-heptanedione (enol)]", "note": "It's held by a transfer of charge, with no bond, and so this depends on its coverage.", "r²SCAN+rVV10": -1.06, "rev-vdW-DF2": -0.87, "optB88-vdW": -1.12}, {"member": "IMe [1,3-dimethylimidazol-2-ylidene]", "note": "It's held by a transfer of charge, with no bond, and so this depends on its coverage.", "r²SCAN+rVV10": -2.19, "rev-vdW-DF2": -1.89, "optB88-vdW": -2.1}, {"member": "MeSH [methanethiol]", "note": "It's held by a transfer of charge, with no bond, and so this depends on its coverage.", "r²SCAN+rVV10": -1.7, "rev-vdW-DF2": -1.27, "optB88-vdW": -1.32}, {"member": "MeSO₃H [methanesulfonic acid]", "note": "It's held by a transfer of charge, with no bond, and so this depends on its coverage.", "r²SCAN+rVV10": -1.63, "rev-vdW-DF2": -1.52, "optB88-vdW": -1.64}, {"member": "NMe₃ [trimethylamine]", "rev-vdW-DF2": -3.69, "optB88-vdW": -3.9}, {"member": "OctPO₃H₂ [octylphosphonic acid]", "r²SCAN+rVV10": -0.85, "rev-vdW-DF2": -0.75, "optB88-vdW": -0.88}, {"member": "OctSH [1-octanethiol]", "note": "It binds more strongly beyond a barrier to its entry. It's held by a transfer of charge, with no bond, and so this depends on its coverage.", "r²SCAN+rVV10": -0.78, "rev-vdW-DF2": -0.63, "optB88-vdW": -0.78}, {"member": "PhNMe₂ [N,N-dimethylaniline]", "r²SCAN+rVV10": -2.67, "rev-vdW-DF2": -2.14, "optB88-vdW": -2.31}, {"member": "PhSH [benzenethiol]", "r²SCAN+rVV10": -2.07, "rev-vdW-DF2": -1.69, "optB88-vdW": -1.99}, {"member": "Si(nPr)(OMe)₃ [trimethoxy(propyl)silane]", "r²SCAN+rVV10": -4.01, "rev-vdW-DF2": -3.07, "optB88-vdW": -3.25}, {"member": "Si(nPr)Cl₃ [trichloro(propyl)silane]", "r²SCAN+rVV10": -4.7, "rev-vdW-DF2": -4.09, "optB88-vdW": -4.16}, {"member": "SiMe₂(NMe₂)₂ [bis(dimethylamino)dimethylsilane]", "note": "It's held by a transfer of charge, with no bond, and so this depends on its coverage.", "r²SCAN+rVV10": -1.58, "rev-vdW-DF2": -1.3, "optB88-vdW": -1.48}, {"member": "SiMe₂(nBu)(NMe₂) [butyl(dimethylamino)dimethylsilane]", "note": "No sound bound state of the whole precursor was found, but a pose reacted as DFT relaxed it."}, {"member": "SiMe₂(nOct)(NMe₂) [(dimethylamino)dimethyl(octyl)silane]", "note": "It's held by a transfer of charge, with no bond, and so this depends on its coverage.", "r²SCAN+rVV10": -1.19, "rev-vdW-DF2": -0.91, "optB88-vdW": -1.36}, {"member": "SiMe₃(NMe₂) [(dimethylamino)trimethylsilane]", "r²SCAN+rVV10": -2.79, "rev-vdW-DF2": -2.09, "optB88-vdW": -2.37}, {"member": "aniline", "r²SCAN+rVV10": -4.75, "rev-vdW-DF2": -4.12, "optB88-vdW": -4.22}, {"member": "benzaldehyde", "r²SCAN+rVV10": -1.98, "rev-vdW-DF2": -1.42, "optB88-vdW": -1.6}, {"member": "benzotriazole", "r²SCAN+rVV10": -3.82, "rev-vdW-DF2": -3.28, "optB88-vdW": -3.67}, {"member": "butanal", "note": "It binds more strongly beyond a barrier to its entry. It's held by a transfer of charge, with no bond, and so this depends on its coverage.", "r²SCAN+rVV10": -1.1, "rev-vdW-DF2": -0.91, "optB88-vdW": -1.09}, {"member": "hexyne [3-hexyne]", "note": "It's held by a transfer of charge, with no bond, and so this depends on its coverage.", "r²SCAN+rVV10": -1.07, "rev-vdW-DF2": -0.9, "optB88-vdW": -1.08}, {"member": "iPrOH [isopropanol]", "r²SCAN+rVV10": -4.68, "rev-vdW-DF2": -4.04, "optB88-vdW": -4.17}, {"member": "nPrCOOH [butanoic acid]", "note": "It binds more strongly beyond a barrier to its entry. It's held by a transfer of charge, with no bond, and so this depends on its coverage.", "r²SCAN+rVV10": -0.84, "rev-vdW-DF2": -0.72, "optB88-vdW": -0.86}, {"member": "tBuCOOH [pivalic acid]", "r²SCAN+rVV10": -4.79, "rev-vdW-DF2": -4.02, "optB88-vdW": -4.17}, {"member": "thiophene", "r²SCAN+rVV10": -3.0, "rev-vdW-DF2": -2.57, "optB88-vdW": -2.71}, {"member": "triazole [1,2,4-triazole]", "r²SCAN+rVV10": -2.91, "rev-vdW-DF2": -2.24, "optB88-vdW": -2.46}]}, {"quantity": "the energy of the fastest reaction's top on the full layer, from the reactants, in eV", "methods_and_checks": ["Plane-wave PAW DFT on slabs in the DFT code. Learned potentials proposed the structures, r²SCAN+rVV10 converged them, and any other method is a single point on those. Energies have no zero-point terms. Each member has the fastest of its searched reactions, by transition-state theory at 250 °C and 10 Pa, so the sort can change along the series. A product can fall back until its by-product leaves, or until a further step uses it up, which is assumed to take a second. An H atom that splits off an arriving molecule on a metal is assumed not to return. The layer is one packing in a small periodic cell, on an ideal slab, and a missing molecule repeats in every cell. A real layer has a range of gaps, and boundaries and dirt, and can spread aside to make room. A co-reactant can also change it, as by hydrolysing a silane's remaining ligands. So these numbers don't say whether a real film grows. No barrier in a layer has been checked against a measurement. Forty cases on layers were searched again, from another seed and with twice the effort. In r²SCAN+rVV10, 76 bound states moved by 0.06 eV on average (5% of the binding), and three were lower by 0.2 to 0.9 eV. 126 reactions' tops moved by 0.15 eV (13% of their mean distance from the gas's level): 12 were lower by 0.2 to 1.3 eV, and 14 higher by 0.2 to 1.0. So the fastest rate at 250 °C moved over a hundredfold on 17 of 75 faces. Both searches share their potentials and their rules for sites, and can miss the same path. These are calculated steps on ideal slabs, and no forecast of whether or where a film grows, even where the methods agree. A rule that we built on such steps called 22 of 50 published cases of selective deposition rightly (44%), where always saying “no selectivity” gets 25."], "members": [{"member": "AcOH [acetic acid]", "note": "[C₂H₂O₂]H* + RuO₄ → [C₂H₂O₂]ORuO₂(OH)*, where the inhibitor's group is in square brackets. Its top is a constrained structure, and no saddle.", "r²SCAN+rVV10": 0.18, "rev-vdW-DF2": 0.3, "optB88-vdW": 0.2}, {"member": "BuCCH [1-hexyne]", "note": "[C₆H₈]H* + RuO₄ → [C₆H₈]ORuO₂(OH)*, where the inhibitor's group is in square brackets.", "r²SCAN+rVV10": 0.47, "rev-vdW-DF2": 0.51, "optB88-vdW": 0.4}, {"member": "BuNH₂ [butylamine]", "note": "RuO₄ → RuO₃* + O*. Its top is a constrained structure, and no saddle.", "r²SCAN+rVV10": -4.89, "rev-vdW-DF2": -4.01, "optB88-vdW": -4.12}, {"member": "BuPO₃H₂ [butylphosphonic acid]", "note": "[C₄H₈O₃P]H* + RuO₄ → [C₄H₈O₃P]ORuO₂(OH)*, where the inhibitor's group is in square brackets.", "r²SCAN+rVV10": 0.24, "rev-vdW-DF2": 0.41, "optB88-vdW": 0.27}, {"member": "BuSH [butanethiol]", "note": "[C₄H₈S]H* + RuO₄ → [C₄H₈S]ORuO₂(OH)*, where the inhibitor's group is in square brackets.", "r²SCAN+rVV10": 0.13, "rev-vdW-DF2": 0.29, "optB88-vdW": 0.1}, {"member": "CF₃COOH [trifluoroacetic acid]", "note": "RuO₄ → RuO₃* + O*. Its top is a constrained structure, and no saddle. Somewhere on its path inhibitors have moved across the face, with no barrier calculated for that.", "r²SCAN+rVV10": 2.27, "rev-vdW-DF2": 2.94, "optB88-vdW": 2.67}, {"member": "C₆H₆ [benzene]", "note": "RuO₄ → RuO₃* + O*. It's taken to have no barrier, which DFT didn't test. Somewhere on its path inhibitors have moved across the face, with no barrier calculated for that. Somewhere on its path other bonds changed too, or an inhibitor was pushed up."}, {"member": "EtI [iodoethane]", "note": "RuO₄ → RuO₃* + O*. Its top is a constrained structure, and no saddle. Somewhere on its path inhibitors have moved across the face, with no barrier calculated for that.", "r²SCAN+rVV10": -3.86, "rev-vdW-DF2": -3.37, "optB88-vdW": -3.63}, {"member": "EtSH [ethanethiol]", "note": "RuO₄ → RuO₃* + O*. Its top is a constrained structure, and no saddle. Somewhere on its path inhibitors have moved across the face, with no barrier calculated for that.", "r²SCAN+rVV10": -0.44, "rev-vdW-DF2": 0.03, "optB88-vdW": -0.35}, {"member": "Et₂S [diethyl sulfide]", "note": "No further reaction was searched, since in the learned potential the precursor reacts freely with the face itself. The products of scission of its Ru–O bond didn't keep their bonds as DFT relaxed them."}, {"member": "HCOOH [formic acid]", "note": "[CO₂]H* + RuO₄ → [CO₂]ORuO₂(OH)*, where the inhibitor's group is in square brackets.", "r²SCAN+rVV10": -0.51, "rev-vdW-DF2": -0.02, "optB88-vdW": -0.09}, {"member": "Hacac [acetylacetone (enol)]", "note": "RuO₄ → RuO₃* + O*. Somewhere on its path inhibitors have moved across the face, with no barrier calculated for that.", "r²SCAN+rVV10": -3.28, "rev-vdW-DF2": -2.77, "optB88-vdW": -3.14}, {"member": "HexSH [hexanethiol]", "note": "[C₆H₁₃S]* + RuO₄ → [C₆H₁₃S]ORuO₃*, where the inhibitor's group is in square brackets. Its top is a constrained structure, and no saddle.", "r²SCAN+rVV10": -0.49, "rev-vdW-DF2": 0.03, "optB88-vdW": -0.19}, {"member": "Hthd [2,2,6,6-tetramethyl-3,5-heptanedione (enol)]", "note": "RuO₄ → RuO₃* + O*, where the product has changes beyond this equation (1 C–O bond formed with an inhibitor's C). Its top is a constrained structure, and no saddle. Somewhere on its path inhibitors have moved across the face, with no barrier calculated for that. Somewhere on its path other bonds changed too, or an inhibitor was pushed up.", "r²SCAN+rVV10": -0.97, "rev-vdW-DF2": -0.59, "optB88-vdW": -0.88}, {"member": "IMe [1,3-dimethylimidazol-2-ylidene]", "note": "RuO₄ → RuO₃* + O*. Its top is a constrained structure, and no saddle. Somewhere on its path inhibitors have moved across the face, with no barrier calculated for that.", "r²SCAN+rVV10": -2.52, "rev-vdW-DF2": -1.82, "optB88-vdW": -1.92}, {"member": "MeSH [methanethiol]", "note": "RuO₄ → RuO₃* + O*, where the product has changes beyond this equation (1 more O parted from the Ru). Somewhere on its path inhibitors have moved across the face, with no barrier calculated for that. Somewhere on its path other bonds changed too, or an inhibitor was pushed up.", "r²SCAN+rVV10": -3.09, "rev-vdW-DF2": -2.16, "optB88-vdW": -2.11}, {"member": "MeSO₃H [methanesulfonic acid]", "note": "[CH₂O₃S]H* + RuO₄ → [CH₂O₃S]ORuO₂(OH)*, where the inhibitor's group is in square brackets.", "r²SCAN+rVV10": -0.32, "rev-vdW-DF2": -0.06, "optB88-vdW": -0.2}, {"member": "NMe₃ [trimethylamine]", "note": "RuO₄ → RuO₃* + O*. Its top is a constrained structure, and no saddle.", "r²SCAN+rVV10": -4.57, "rev-vdW-DF2": -3.77, "optB88-vdW": -3.91}, {"member": "OctPO₃H₂ [octylphosphonic acid]", "note": "[C₈H₁₇O₃P]H* + RuO₄ → [C₈H₁₇O₃P]ORuO₂(OH)*, where the inhibitor's group is in square brackets. Somewhere on its path other bonds changed too, or an inhibitor was pushed up.", "r²SCAN+rVV10": 0.52, "rev-vdW-DF2": 0.71, "optB88-vdW": 0.58}, {"member": "OctSH [1-octanethiol]", "note": "RuO₄ → RuO₃* + O*. Its top is a constrained structure, and no saddle. Somewhere on its path inhibitors have moved across the face, with no barrier calculated for that. Somewhere on its path other bonds changed too, or an inhibitor was pushed up.", "r²SCAN+rVV10": -0.18, "rev-vdW-DF2": 0.34, "optB88-vdW": 0.13}, {"member": "PhNMe₂ [N,N-dimethylaniline]", "note": "RuO₄ → RuO₃* + O*, where the product has changes beyond this equation (1 more O parted from the Ru). Its top is a constrained structure, and no saddle. Somewhere on its path inhibitors have moved across the face, with no barrier calculated for that. Somewhere on its path other bonds changed too, or an inhibitor was pushed up.", "r²SCAN+rVV10": -2.65, "rev-vdW-DF2": -2.04, "optB88-vdW": -2.38}, {"member": "PhSH [benzenethiol]", "note": "RuO₄ → RuO₃* + O*. Somewhere on its path inhibitors have moved across the face, with no barrier calculated for that.", "r²SCAN+rVV10": -3.92, "rev-vdW-DF2": -3.24, "optB88-vdW": -3.43}, {"member": "Si(nPr)(OMe)₃ [trimethoxy(propyl)silane]", "note": "RuO₄ → RuO₃* + O*. Its top is a constrained structure, and no saddle.", "r²SCAN+rVV10": -4.83, "rev-vdW-DF2": -4.08, "optB88-vdW": -4.27}, {"member": "Si(nPr)Cl₃ [trichloro(propyl)silane]", "note": "RuO₄ → its products* (Ru–O parted). It's taken to have no barrier, which DFT didn't test."}, {"member": "SiMe₂(NMe₂)₂ [bis(dimethylamino)dimethylsilane]", "note": "RuO₄ → RuO₃* + O*, where the product has changes beyond this equation (1 more O parted from the Ru). Its top is a constrained structure, and no saddle. Somewhere on its path inhibitors have moved across the face, with no barrier calculated for that. Somewhere on its path other bonds changed too, or an inhibitor was pushed up.", "r²SCAN+rVV10": -4.3, "rev-vdW-DF2": -3.61, "optB88-vdW": -3.72}, {"member": "SiMe₂(nBu)(NMe₂) [butyl(dimethylamino)dimethylsilane]", "note": "RuO₄ → RuO₃* + O*. Somewhere on its path inhibitors have moved across the face, with no barrier calculated for that.", "r²SCAN+rVV10": -4.74, "rev-vdW-DF2": -3.93, "optB88-vdW": -4.2}, {"member": "SiMe₂(nOct)(NMe₂) [(dimethylamino)dimethyl(octyl)silane]", "note": "RuO₄ → RuO₃* + O*.", "r²SCAN+rVV10": -5.38, "rev-vdW-DF2": -4.64, "optB88-vdW": -4.84}, {"member": "SiMe₃(NMe₂) [(dimethylamino)trimethylsilane]", "note": "RuO₄ → RuO₃* + O*. Its top is a constrained structure, and no saddle. Somewhere on its path inhibitors have moved across the face, with no barrier calculated for that.", "r²SCAN+rVV10": -4.56, "rev-vdW-DF2": -3.7, "optB88-vdW": -3.96}, {"member": "aniline", "note": "RuO₄ → RuO₃* + O*. It's taken to have no barrier, which DFT didn't test."}, {"member": "benzotriazole", "note": "RuO₄ → its products* (Ru–O parted). It's taken to have no barrier, which DFT didn't test."}, {"member": "butanal", "note": "RuO₄ → RuO₄*, between the inhibitors. Its top is a constrained structure, and no saddle. Somewhere on its path inhibitors have moved across the face, with no barrier calculated for that.", "r²SCAN+rVV10": -0.6, "rev-vdW-DF2": -0.26, "optB88-vdW": -0.47}, {"member": "hexyne [3-hexyne]", "note": "RuO₄ → RuO₃* + O*. Its top is a constrained structure, and no saddle.", "r²SCAN+rVV10": -1.0, "rev-vdW-DF2": -0.58, "optB88-vdW": -0.83}, {"member": "iPrOH [isopropanol]", "note": "RuO₄ → RuO₃* + O*. It's taken to have no barrier, which DFT didn't test. Somewhere on its path inhibitors have moved across the face, with no barrier calculated for that."}, {"member": "nPrCOOH [butanoic acid]", "note": "[C₄H₆O₂]H* + RuO₄ → [C₄H₆O₂]ORuO₂(OH)*, where the inhibitor's group is in square brackets.", "r²SCAN+rVV10": 0.56, "rev-vdW-DF2": 0.64, "optB88-vdW": 0.54}, {"member": "tBuCOOH [pivalic acid]", "note": "RuO₄ → RuO₃* + O*. Its top is a constrained structure, and no saddle. Somewhere on its path inhibitors have moved across the face, with no barrier calculated for that.", "r²SCAN+rVV10": -4.75, "rev-vdW-DF2": -3.99, "optB88-vdW": -4.14}, {"member": "thiophene", "note": "RuO₄ → RuO₃* + O*, where the product has changes beyond this equation (1 more O parted from the Ru). Somewhere on its path other bonds changed too, or an inhibitor was pushed up.", "r²SCAN+rVV10": -2.63, "rev-vdW-DF2": -2.1, "optB88-vdW": -2.22}, {"member": "triazole [1,2,4-triazole]", "note": "RuO₄ → its products* (Ru–O parted). It's taken to have no barrier, which DFT didn't test."}]}, {"quantity": "the whole precursor's adsorption energy on the layer with one molecule missing, in eV", "methods_and_checks": ["Plane-wave PAW DFT on slabs in the DFT code. Learned potentials proposed the structures, r²SCAN+rVV10 converged them, and any other method is a single point on those. Energies have no zero-point terms. Each member has the fastest of its searched reactions, by transition-state theory at 250 °C and 10 Pa, so the sort can change along the series. A product can fall back until its by-product leaves, or until a further step uses it up, which is assumed to take a second. An H atom that splits off an arriving molecule on a metal is assumed not to return. The layer is one packing in a small periodic cell, on an ideal slab, and a missing molecule repeats in every cell. A real layer has a range of gaps, and boundaries and dirt, and can spread aside to make room. A co-reactant can also change it, as by hydrolysing a silane's remaining ligands. So these numbers don't say whether a real film grows. No barrier in a layer has been checked against a measurement. Forty cases on layers were searched again, from another seed and with twice the effort. In r²SCAN+rVV10, 76 bound states moved by 0.06 eV on average (5% of the binding), and three were lower by 0.2 to 0.9 eV. 126 reactions' tops moved by 0.15 eV (13% of their mean distance from the gas's level): 12 were lower by 0.2 to 1.3 eV, and 14 higher by 0.2 to 1.0. So the fastest rate at 250 °C moved over a hundredfold on 17 of 75 faces. Both searches share their potentials and their rules for sites, and can miss the same path. These are calculated steps on ideal slabs, and no forecast of whether or where a film grows, even where the methods agree. A rule that we built on such steps called 22 of 50 published cases of selective deposition rightly (44%), where always saying “no selectivity” gets 25."], "members": [{"member": "AcOH [acetic acid]", "rev-vdW-DF2": -3.53, "optB88-vdW": -3.59}, {"member": "BuCCH [1-hexyne]", "note": "It binds more strongly beyond a barrier to its entry. It's held by a transfer of charge, with no bond, and so this depends on its coverage.", "r²SCAN+rVV10": -0.84, "rev-vdW-DF2": -0.7, "optB88-vdW": -0.87}, {"member": "BuNH₂ [butylamine]", "note": "The full layer's own pose binds less well without the missing molecule.", "r²SCAN+rVV10": -5.04, "rev-vdW-DF2": -4.31, "optB88-vdW": -4.36}, {"member": "BuPO₃H₂ [butylphosphonic acid]", "note": "It binds more strongly beyond a barrier to its entry. It's held by a transfer of charge, with no bond, and so this depends on its coverage.", "r²SCAN+rVV10": -1.42, "rev-vdW-DF2": -1.19, "optB88-vdW": -1.4}, {"member": "BuSH [butanethiol]", "r²SCAN+rVV10": -2.43, "rev-vdW-DF2": -1.92, "optB88-vdW": -2.16}, {"member": "CF₃COOH [trifluoroacetic acid]", "note": "It binds more strongly beyond a barrier to its entry.", "r²SCAN+rVV10": -0.32, "rev-vdW-DF2": -0.18, "optB88-vdW": -0.31}, {"member": "C₆H₆ [benzene]", "r²SCAN+rVV10": -4.82, "rev-vdW-DF2": -4.22, "optB88-vdW": -4.37}, {"member": "EtI [iodoethane]", "r²SCAN+rVV10": -4.65, "rev-vdW-DF2": -4.07, "optB88-vdW": -4.21}, {"member": "EtOH [ethanol]", "r²SCAN+rVV10": -3.85, "rev-vdW-DF2": -3.05, "optB88-vdW": -3.25}, {"member": "EtSH [ethanethiol]", "r²SCAN+rVV10": -3.32, "rev-vdW-DF2": -2.76, "optB88-vdW": -3.01}, {"member": "Et₂S [diethyl sulfide]", "r²SCAN+rVV10": -4.64, "rev-vdW-DF2": -4.07, "optB88-vdW": -4.24}, {"member": "HCOOH [formic acid]", "r²SCAN+rVV10": -2.61, "rev-vdW-DF2": -2.12, "optB88-vdW": -2.23}, {"member": "Hacac [acetylacetone (enol)]", "r²SCAN+rVV10": -4.53, "rev-vdW-DF2": -3.9, "optB88-vdW": -4.12}, {"member": "HexSH [hexanethiol]", "r²SCAN+rVV10": -4.23, "rev-vdW-DF2": -3.62, "optB88-vdW": -3.74}, {"member": "Hthd [2,2,6,6-tetramethyl-3,5-heptanedione (enol)]", "r²SCAN+rVV10": -4.92, "optB88-vdW": -4.53}, {"member": "IMe [1,3-dimethylimidazol-2-ylidene]", "r²SCAN+rVV10": -4.93, "rev-vdW-DF2": -4.18, "optB88-vdW": -4.33}, {"member": "MeSH [methanethiol]", "r²SCAN+rVV10": -3.51, "rev-vdW-DF2": -3.04, "optB88-vdW": -3.15}, {"member": "MeSO₃H [methanesulfonic acid]", "r²SCAN+rVV10": -3.23, "rev-vdW-DF2": -2.72, "optB88-vdW": -2.93}, {"member": "NMe₃ [trimethylamine]", "r²SCAN+rVV10": -4.82, "rev-vdW-DF2": -4.14, "optB88-vdW": -4.29}, {"member": "OctPO₃H₂ [octylphosphonic acid]", "note": "It's held by a transfer of charge, with no bond, and so this depends on its coverage.", "r²SCAN+rVV10": -1.3, "rev-vdW-DF2": -1.13, "optB88-vdW": -1.36}, {"member": "OctSH [1-octanethiol]", "r²SCAN+rVV10": -4.2, "rev-vdW-DF2": -3.7, "optB88-vdW": -3.74}, {"member": "PhNMe₂ [N,N-dimethylaniline]", "r²SCAN+rVV10": -4.78, "rev-vdW-DF2": -4.16, "optB88-vdW": -4.25}, {"member": "PhSH [benzenethiol]", "r²SCAN+rVV10": -4.61, "rev-vdW-DF2": -4.04, "optB88-vdW": -4.15}, {"member": "Si(nPr)(OMe)₃ [trimethoxy(propyl)silane]", "r²SCAN+rVV10": -4.78, "rev-vdW-DF2": -4.2, "optB88-vdW": -4.35}, {"member": "Si(nPr)Cl₃ [trichloro(propyl)silane]", "r²SCAN+rVV10": -4.78, "rev-vdW-DF2": -4.19, "optB88-vdW": -4.24}, {"member": "SiMe₂(NMe₂)₂ [bis(dimethylamino)dimethylsilane]", "r²SCAN+rVV10": -4.93, "optB88-vdW": -4.46}, {"member": "SiMe₂(nBu)(NMe₂) [butyl(dimethylamino)dimethylsilane]", "note": "No sound bound state of the whole precursor was found, but a pose reacted as DFT relaxed it."}, {"member": "SiMe₂(nOct)(NMe₂) [(dimethylamino)dimethyl(octyl)silane]", "r²SCAN+rVV10": -4.35, "rev-vdW-DF2": -3.64, "optB88-vdW": -3.7}, {"member": "SiMe₃(NMe₂) [(dimethylamino)trimethylsilane]", "rev-vdW-DF2": -3.7, "optB88-vdW": -3.95}, {"member": "aniline", "r²SCAN+rVV10": -4.7, "rev-vdW-DF2": -4.11, "optB88-vdW": -4.22}, {"member": "benzaldehyde", "r²SCAN+rVV10": -4.51, "rev-vdW-DF2": -3.82, "optB88-vdW": -3.93}, {"member": "benzotriazole", "r²SCAN+rVV10": -4.45, "rev-vdW-DF2": -3.89, "optB88-vdW": -4.0}, {"member": "butanal", "r²SCAN+rVV10": -4.34, "rev-vdW-DF2": -3.72, "optB88-vdW": -3.85}, {"member": "hexyne [3-hexyne]", "r²SCAN+rVV10": -4.02, "rev-vdW-DF2": -3.26, "optB88-vdW": -3.44}, {"member": "iPrOH [isopropanol]", "r²SCAN+rVV10": -4.66, "rev-vdW-DF2": -4.09, "optB88-vdW": -4.25}, {"member": "nPrCOOH [butanoic acid]", "note": "It binds more strongly beyond a barrier to its entry. It's held by a transfer of charge, with no bond, and so this depends on its coverage.", "r²SCAN+rVV10": -1.02, "rev-vdW-DF2": -0.8, "optB88-vdW": -0.98}, {"member": "tBuCOOH [pivalic acid]", "r²SCAN+rVV10": -4.77, "rev-vdW-DF2": -4.02, "optB88-vdW": -4.13}, {"member": "thiophene", "r²SCAN+rVV10": -3.97, "rev-vdW-DF2": -3.32, "optB88-vdW": -3.4}, {"member": "triazole [1,2,4-triazole]", "r²SCAN+rVV10": -4.02, "rev-vdW-DF2": -3.44, "optB88-vdW": -3.64}]}, {"quantity": "the energy of the fastest reaction's top on the layer with one molecule missing, from the reactants, in eV", "methods_and_checks": ["Plane-wave PAW DFT on slabs in the DFT code. Learned potentials proposed the structures, r²SCAN+rVV10 converged them, and any other method is a single point on those. Energies have no zero-point terms. Each member has the fastest of its searched reactions, by transition-state theory at 250 °C and 10 Pa, so the sort can change along the series. A product can fall back until its by-product leaves, or until a further step uses it up, which is assumed to take a second. An H atom that splits off an arriving molecule on a metal is assumed not to return. The layer is one packing in a small periodic cell, on an ideal slab, and a missing molecule repeats in every cell. A real layer has a range of gaps, and boundaries and dirt, and can spread aside to make room. A co-reactant can also change it, as by hydrolysing a silane's remaining ligands. So these numbers don't say whether a real film grows. No barrier in a layer has been checked against a measurement. Forty cases on layers were searched again, from another seed and with twice the effort. In r²SCAN+rVV10, 76 bound states moved by 0.06 eV on average (5% of the binding), and three were lower by 0.2 to 0.9 eV. 126 reactions' tops moved by 0.15 eV (13% of their mean distance from the gas's level): 12 were lower by 0.2 to 1.3 eV, and 14 higher by 0.2 to 1.0. So the fastest rate at 250 °C moved over a hundredfold on 17 of 75 faces. Both searches share their potentials and their rules for sites, and can miss the same path. These are calculated steps on ideal slabs, and no forecast of whether or where a film grows, even where the methods agree. A rule that we built on such steps called 22 of 50 published cases of selective deposition rightly (44%), where always saying “no selectivity” gets 25."], "members": [{"member": "AcOH [acetic acid]", "note": "RuO₄ → RuO₃* + O*.", "r²SCAN+rVV10": -3.53, "rev-vdW-DF2": -2.83, "optB88-vdW": -2.86}, {"member": "BuCCH [1-hexyne]", "note": "RuO₄ → RuO₄*, between the inhibitors. Its top is a constrained structure, and no saddle.", "r²SCAN+rVV10": -0.65, "rev-vdW-DF2": -0.36, "optB88-vdW": -0.63}, {"member": "BuNH₂ [butylamine]", "note": "RuO₄ → its products* (Ru–O parted). It's taken to have no barrier, which DFT didn't test."}, {"member": "BuPO₃H₂ [butylphosphonic acid]", "note": "RuO₄ → RuO₄*, between the inhibitors. Its top is a constrained structure, and no saddle. Somewhere on its path other bonds changed too, or an inhibitor was pushed up.", "r²SCAN+rVV10": -1.41, "rev-vdW-DF2": -0.97, "optB88-vdW": -1.22}, {"member": "CF₃COOH [trifluoroacetic acid]", "note": "RuO₄ → RuO₃* + O*. Its top is a constrained structure, and no saddle. Somewhere on its path inhibitors have moved across the face, with no barrier calculated for that.", "r²SCAN+rVV10": 0.35, "rev-vdW-DF2": 0.88, "optB88-vdW": 0.6}, {"member": "C₆H₆ [benzene]", "note": "RuO₄ → its products* (Ru–O parted). It's taken to have no barrier, which DFT didn't test."}, {"member": "EtI [iodoethane]", "note": "RuO₄ → its products* (Ru–O parted). It's taken to have no barrier, which DFT didn't test."}, {"member": "EtOH [ethanol]", "note": "RuO₄ → its products* (Ru–O parted). It's taken to have no barrier, which DFT didn't test. Somewhere on its path inhibitors have moved across the face, with no barrier calculated for that."}, {"member": "EtSH [ethanethiol]", "note": "RuO₄ → RuO₃* + O*. Somewhere on its path inhibitors have moved across the face, with no barrier calculated for that.", "r²SCAN+rVV10": -2.95, "rev-vdW-DF2": -2.43, "optB88-vdW": -2.65}, {"member": "Et₂S [diethyl sulfide]", "note": "RuO₄ → its products* (Ru–O parted). It's taken to have no barrier, which DFT didn't test."}, {"member": "HCOOH [formic acid]", "note": "RuO₄ → RuO₃* + O*. The single point of the reaction's top lies 0.10 eV below the run that made its structure, so the two are probably in different electronic states. Somewhere on its path inhibitors have moved across the face, with no barrier calculated for that.", "r²SCAN+rVV10": -1.74, "rev-vdW-DF2": -1.11, "optB88-vdW": -1.17}, {"member": "Hacac [acetylacetone (enol)]", "note": "RuO₄ → its products* (Ru–O parted). It's taken to have no barrier, which DFT didn't test."}, {"member": "HexSH [hexanethiol]", "note": "RuO₄ → its products* (Ru–O parted). It's taken to have no barrier, which DFT didn't test."}, {"member": "Hthd [2,2,6,6-tetramethyl-3,5-heptanedione (enol)]", "note": "RuO₄ → its products* (Ru–O parted). It's taken to have no barrier, which DFT didn't test. Somewhere on its path inhibitors have moved across the face, with no barrier calculated for that."}, {"member": "IMe [1,3-dimethylimidazol-2-ylidene]", "note": "RuO₄ → its products* (Ru–O parted). It's taken to have no barrier, which DFT didn't test."}, {"member": "MeSH [methanethiol]", "note": "RuO₄ → RuO₃* + O*. Its top is a constrained structure, and no saddle. Somewhere on its path inhibitors have moved across the face, with no barrier calculated for that.", "r²SCAN+rVV10": -3.83, "rev-vdW-DF2": -3.22, "optB88-vdW": -3.26}, {"member": "MeSO₃H [methanesulfonic acid]", "note": "RuO₄ → RuO₃* + O*. Its top is a constrained structure, and no saddle. Somewhere on its path inhibitors have moved across the face, with no barrier calculated for that.", "r²SCAN+rVV10": -2.29, "rev-vdW-DF2": -1.83, "optB88-vdW": -2.12}, {"member": "NMe₃ [trimethylamine]", "note": "RuO₄ → its products* (Ru–O parted). It's taken to have no barrier, which DFT didn't test."}, {"member": "OctPO₃H₂ [octylphosphonic acid]", "note": "RuO₄ → RuO₃* + O*, where the product has changes beyond this equation (1 O–H bond formed with the surface's H). Its top is a constrained structure, and no saddle. Somewhere on its path other bonds changed too, or an inhibitor was pushed up.", "r²SCAN+rVV10": -1.07, "rev-vdW-DF2": -0.85, "optB88-vdW": -1.04}, {"member": "OctSH [1-octanethiol]", "note": "RuO₄ → RuO₃* + O*. Its top is a constrained structure, and no saddle.", "r²SCAN+rVV10": -4.28, "rev-vdW-DF2": -3.84, "optB88-vdW": -3.89}, {"member": "PhNMe₂ [N,N-dimethylaniline]", "note": "RuO₄ → its products* (Ru–O parted). It's taken to have no barrier, which DFT didn't test."}, {"member": "PhSH [benzenethiol]", "note": "RuO₄ → its products* (Ru–O parted). It's taken to have no barrier, which DFT didn't test."}, {"member": "Si(nPr)(OMe)₃ [trimethoxy(propyl)silane]", "note": "RuO₄ → its products* (Ru–O parted). It's taken to have no barrier, which DFT didn't test."}, {"member": "Si(nPr)Cl₃ [trichloro(propyl)silane]", "note": "RuO₄ → its products* (Ru–O parted). It's taken to have no barrier, which DFT didn't test. Somewhere on its path inhibitors have moved across the face, with no barrier calculated for that."}, {"member": "SiMe₂(NMe₂)₂ [bis(dimethylamino)dimethylsilane]", "note": "RuO₄ → its products* (Ru–O parted). It's taken to have no barrier, which DFT didn't test."}, {"member": "SiMe₂(nBu)(NMe₂) [butyl(dimethylamino)dimethylsilane]", "note": "RuO₄ → RuO₃* + O*.", "rev-vdW-DF2": -4.62, "optB88-vdW": -4.78}, {"member": "SiMe₂(nOct)(NMe₂) [(dimethylamino)dimethyl(octyl)silane]", "note": "RuO₄ → its products* (Ru–O parted). It's taken to have no barrier, which DFT didn't test."}, {"member": "SiMe₃(NMe₂) [(dimethylamino)trimethylsilane]", "note": "RuO₄ → its products* (Ru–O parted). It's taken to have no barrier, which DFT didn't test."}, {"member": "aniline", "note": "RuO₄ → its products* (Ru–O parted). It's taken to have no barrier, which DFT didn't test."}, {"member": "benzaldehyde", "note": "RuO₄ → its products* (Ru–O parted). It's taken to have no barrier, which DFT didn't test."}, {"member": "benzotriazole", "note": "RuO₄ → its products* (Ru–O parted). It's taken to have no barrier, which DFT didn't test."}, {"member": "butanal", "note": "RuO₄ → its products* (Ru–O parted). It's taken to have no barrier, which DFT didn't test."}, {"member": "hexyne [3-hexyne]", "note": "RuO₄ → RuO₃* + O*, where the product has changes beyond this equation (1 more O parted from the Ru). Its top is a constrained structure, and no saddle. Somewhere on its path other bonds changed too, or an inhibitor was pushed up.", "r²SCAN+rVV10": -3.9, "rev-vdW-DF2": -2.93, "optB88-vdW": -3.03}, {"member": "iPrOH [isopropanol]", "note": "RuO₄ → its products* (Ru–O parted). It's taken to have no barrier, which DFT didn't test."}, {"member": "nPrCOOH [butanoic acid]", "note": "RuO₄ → RuO₃* + O*. Its top is a constrained structure, and no saddle. Somewhere on its path inhibitors have moved across the face, with no barrier calculated for that.", "r²SCAN+rVV10": -0.47, "rev-vdW-DF2": 0.02, "optB88-vdW": -0.19}, {"member": "tBuCOOH [pivalic acid]", "note": "RuO₄ → its products* (Ru–O parted). It's taken to have no barrier, which DFT didn't test. Somewhere on its path inhibitors have moved across the face, with no barrier calculated for that."}, {"member": "thiophene", "note": "RuO₄ → its products* (Ru–O parted). It's taken to have no barrier, which DFT didn't test."}, {"member": "triazole [1,2,4-triazole]", "note": "RuO₄ → RuO₃* + O*. Its top is a constrained structure, and no saddle.", "r²SCAN+rVV10": -5.1, "rev-vdW-DF2": -4.35, "optB88-vdW": -4.4}]}]}